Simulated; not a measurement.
{"formula": "Sc10Al3Sb3", "space_group": "P-62m", "property": "a calculation that gave no result", "of": {"calculation": "magnetocrystalline anisotropy", "settings": {"functional": "r2SCAN", "self-consistent": false}}, "method": {"name": "magnetocrystalline anisotropy, for the crystal as relaxed in r²SCAN", "program": "dft"}, "caution": "The crystal's structure or ground state is in some doubt; see the notes after the results.", "structure": {"cell": {"a": 8.3, "c": 6}, "sites": [["Sc", "3f", 0.2375, 0, 0], ["Sc", "3g", 0.7637, 0, 0.5], ["Sc", "4h", "1/3", "2/3", 0.2406], ["Al", "3f", 0.6053, 0, 0], ["Sb", "3g", 0.3979, 0, 0.5]], "relaxed_in": "r²SCAN", "starting_structure": "a guess, made by putting other elements into another crystal's structure, and relaxing or resizing it with learned potentials"}, "ground_state": {"method": "r²SCAN", "program": "dft", "energy_above_hull_meV_per_atom": 13, "magnetic_order": "ferromagnetic", "kind_of_order_is_decided_in_this_method": false}, "notes_on_the_results": {"notes": ["The anisotropy is not settled, since the spins' response to spin–orbit coupling could not be solved.", "The remaining notes are on the crystal's structure and ground state.", "The magnetic order is undecided, since the lowest states are too close to rank with confidence. DFT often gives a metal weak moments that the real one lacks, so this one's may not be real."]}, "run_times": {"this_calculation": ["r²SCAN single point with force-theorem magnetic anisotropy, stopped by an error (16 atoms, 175 k-points, spin-polarised): 88 s on 16 vCPUs (AMD EPYC)."]}}